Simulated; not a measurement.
{"property": "how strain changes a point defect's energies", "host": "monoclinic ZrO2", "formula": "ZrO2", "defect": "Cl on a site of O paired with a vacancy of Zr", "symbol": "Cl_O–v_Zr", "method": "Plane-wave PAW DFT, in a supercell of 144 sites with one k-point away from Γ, Gaussian smearing of 0.01 eV and no symmetry, at 0 K and without vibrations, dispersion or spin–orbit coupling. Each charge starts from its own lowest site, structure and spin, which a search of many sites, rebonded shapes and random moves had found in r²SCAN and HSE06, without strain and with an older build. HSE06 relaxed the atoms to 0.005 eV/Å without strain, and to 0.01 at each strain of the series. DD-r²SCAN and r²SCAN each moved the atoms again, without strain. Each method has its own lattice and elastic constants, and its cutoff's middle is 510 eV in HSE06, 570 eV in DD-r²SCAN and 570 eV in r²SCAN. DD-r²SCAN is a dielectric-dependent global hybrid on r²SCAN, whose 20.6% of exact exchange is the inverse of r²SCAN's optical permittivity. Each relaxed cell was searched for lower electronic states. A strained one starts from the unstrained structure and magnetic order, so another form may come lower under strain. Dipoles come from the stress less the perfect supercell's, averaged over the defect's own symmetry. Charged formation energies have Kumagai and Oba's correction, with r²SCAN's static permittivity and its slope in the strain. Their dipoles take the band edge's own slope, in place of the program's estimated offset.", "known_error": "Against measurements, and as a share of their mean size, HSE06 missed the volumes of 12 dopants in Si, Ge, GaAs and diamond by 20% on average, the pressure shifts of 16 levels in Si, Ge, GaAs and InP by 19%, and the traceless dipoles of 6 defects in Si and diamond by 26%, with every clear sign right. Most of those levels' shifts are largely the band's own. No other host was checked, and so no oxide or nitride.", "definitions": "Strain and stress are positive in tension. The conventional cell's a lies along x and its b in the plane of x and y, and tensors are listed as xx, yy, zz, yz, xz and xy. The elastic dipole is minus the formation energy's slope in the strain, with the atoms' chemical potentials fixed. The relaxation volume is that energy's slope in the pressure, where 1 Å³ is 6.24 meV/GPa. It's the crystal's change of volume at a fixed number of sites. An atom's listed neighbours are only its nearest, and may leave out bonds that are over about a tenth longer. So these volumes and the series leave out the new site that a vacancy's atom may take elsewhere, which its formation volume and enthalpy would include. A charged defect's values depend on where its electrons go, and have the Fermi level tied to the valence band's top unless they name the conduction band. Where a strain splits either edge, dipoles and slopes take its mean, while the series takes the highest valence state and the lowest conduction one. Under biaxial strain the crystal is a film on the named plane with a free face, and under uniaxial stress a bar along the named direction with free sides, both by linear elasticity. The values hold only for the printed form and its copies under the host's symmetry. Any form on an unlike site or along an unlike bond wasn't strained, though it can lie close in energy and have slopes of the other sign.", "notes": ["By the search it can also take the charge +1, at which it wasn't strained."], "host_crystal": {"space_group": "P2_1/c", "a_b_c_Å": {"HSE06": [5.15, 5.197, 5.323], "DD-r²SCAN": [5.135, 5.199, 5.305], "r²SCAN": [5.153, 5.225, 5.33]}, "β_in_HSE06_degrees": 99.6, "volume_per_atom_Å3": {"HSE06": 11.71, "DD-r²SCAN": 11.65, "r²SCAN": 11.8}, "bulk_modulus_GPa": {"HSE06": 203, "DD-r²SCAN": 185, "r²SCAN": 176}, "elastic_constants_in_HSE06_GPa": {"C11": 344, "C12": 177, "C13": 107, "C15": 45, "C22": 393, "C23": 170, "C25": -6, "C33": 293, "C35": 1, "C44": 87, "C46": -10, "C55": 92, "C66": 130}, "band_gap_eV": {"HSE06": 5.3, "DD-r²SCAN": 6.02, "r²SCAN": 4.15}, "gap_under_pressure_meV_per_GPa": {"HSE06": -3.6, "DD-r²SCAN": 1.9, "r²SCAN": 0.8}, "dipole_to_add_per_unit_charge_for_the_conduction_band_in_HSE06_eV": [0.1, 3.7, -3.5, 0.0, -2.1, 0.0]}, "states": [{"charge": -1, "net_spin_μB": 0, "structure_in_HSE06": {"point_group_within_0.1_Å": "1", "in_words": "One Cl lies between the sites, with 1 O at 1.64 Å. A site of O, which in the perfect crystal has 3 neighbours at a mean 2.08 Å, is empty, with 2 Zr at 2.26 Å from its middle. A site of Zr, which in the perfect crystal has 7 neighbours at a mean 2.15 Å, is empty, with 1 O at 2.00 Å and 5 O at 2.41 to 2.49 Å from its middle. The host's other largest moves are O by 0.39 Å and O by 0.31 Å.", "nearest_atoms_Å": ["Cl 0.17 0.28 -0.31", "O 0.27 1.89 -0.56", "O 2.80 -1.14 1.10", "Zr 2.07 -2.34 -0.54", "Zr 1.45 0.09 2.32", "O -1.74 -1.23 -1.58", "O -2.69 1.64 1.15", "O -2.18 -1.28 1.28", "O -2.14 1.56 -1.78", "O -0.20 1.07 2.29"]}, "Bader_charges_and_volumes_in_HSE06": "Cl +0.20 e and 19.6 Å³; the perfect host's O -1.36 e and 12.7 Å³; the perfect host's Zr +2.73 e and 9.8 Å³", "elastic_dipole_eV": {"HSE06": [4.1, 7.3, -0.8, 3.8, -0.3, -0.7], "DD-r²SCAN": [3.3, 5.8, -0.7, 4.0, -0.1, -0.8], "r²SCAN": [3.3, 5.2, -0.7, 3.6, 0.0, -0.7]}, "relaxation_volume_Å3": {"HSE06": 1.8, "DD-r²SCAN": 1.0, "r²SCAN": 1.0}, "relaxation_volume_with_the_Fermi_level_at_the_conduction_band_Å3": {"HSE06": 2.4, "DD-r²SCAN": 0.7, "r²SCAN": 0.9}, "slopes_of_the_formation_energy": {"meV_per_%_of_biaxial_strain": {"(0 0 1)": {"HSE06": -123, "DD-r²SCAN": -98, "r²SCAN": -92}}, "meV_per_%_of_strain_under_uniaxial_stress": {"[1 0 0]": {"HSE06": -15, "DD-r²SCAN": -8, "r²SCAN": -11}}}}, {"charge": -3, "net_spin_μB": 0, "structure_in_HSE06": {"point_group_within_0.1_Å": "1", "in_words": "One Cl has 2 Zr at 2.49 to 2.56 Å and 5 O at 2.73 to 2.98 Å, and lies 0.48 Å from a site of O, which in the perfect crystal has 3 neighbours at a mean 2.08 Å. A site of Zr, which in the perfect crystal has 7 neighbours at a mean 2.15 Å, is empty, with 1 Cl at 1.65 Å and 6 O at 2.25 to 2.59 Å from its middle. The host's other largest moves are O by 0.51 Å, O by 0.34 Å and O by 0.30 Å.", "nearest_atoms_Å": ["Cl -0.47 -0.66 0.17", "O -1.33 1.88 -0.62", "O 1.25 2.21 1.37", "O 2.27 -0.61 -1.34", "O 1.75 2.32 -1.49", "Zr -2.54 -2.04 0.19", "O -0.18 0.07 -2.58", "Zr 0.13 -1.53 2.50", "O 1.79 -0.58 1.69", "O -3.11 -0.52 -1.20", "O -1.66 -2.60 2.06"]}, "Bader_charges_and_volumes_in_HSE06": "Cl -0.68 e and 22.5 Å³", "elastic_dipole_eV": {"HSE06": [19.5, 10.2, 4.1, -1.2, 2.7, 0.1], "DD-r²SCAN": [20.0, 8.8, 6.4, -1.2, 2.7, 0.0], "r²SCAN": [19.1, 8.1, 6.1, -1.2, 2.7, 0.0]}, "relaxation_volume_Å3": {"HSE06": 8.3, "DD-r²SCAN": 10.0, "r²SCAN": 9.9}, "relaxation_volume_with_the_Fermi_level_at_the_conduction_band_Å3": {"HSE06": 10.0, "DD-r²SCAN": 9.1, "r²SCAN": 9.6}, "slopes_of_the_formation_energy": {"meV_per_%_of_biaxial_strain": {"(0 0 1)": {"HSE06": -247, "DD-r²SCAN": -214, "r²SCAN": -200}}, "meV_per_%_of_strain_under_uniaxial_stress": {"[1 0 0]": {"HSE06": -135, "DD-r²SCAN": -145, "r²SCAN": -138}}}}], "levels": [{"transition": "(-1/-3)", "notes": ["These charges' lowest forms are different centres, on unlike sites, along unlike axes or with their parts exchanged. So this level and its shifts hold only if the defect can move from one to the other."], "above_the_valence_band_eV": {"HSE06": 2.06, "DD-r²SCAN": 2.38, "r²SCAN": 1.24}, "growth_of_its_distance_from_the_valence_band_meV_per_GPa": {"HSE06": 20, "DD-r²SCAN": 28, "r²SCAN": 28}, "growth_of_its_distance_from_the_conduction_band_meV_per_GPa": {"HSE06": -24, "DD-r²SCAN": -26, "r²SCAN": -27}}], "agreement_of_the_methods": "Each of the defect's volumes and slopes has 3 methods. Of the 10 that aren't close to zero, they agree on every sign, and their range is a median 22% of the largest size. They agree on the order of the charges' volumes.", "series_in_HSE06": {"hydrostatic_pressure": {"volume_change_%": [-1.5, 0.0, 1.5], "pressure_GPa": [2.91, 0.0, -3.05], "band_gap_eV": [5.294, 5.296, 5.311], "charge_-1": {"change_in_formation_energy_meV": [25, 0, -45], "mean_distance_from_Cl_to_its_1_nearest_O_Å": [1.635, 1.635, 1.635], "mean_distance_from_an_empty_site_of_Zr_to_its_neighbours_less_any_that_has_left_its_site_Å": [2.348, 2.367, 2.39]}, "charge_-3": {"change_in_formation_energy_meV": [162, 0, -155], "mean_distance_from_Cl_to_its_2_nearest_Zr_Å": [2.531, 2.523, 2.52], "mean_distance_from_an_empty_site_of_Zr_to_its_neighbours_Å": [2.313, 2.329, 2.349]}, "(-1/-3)_between_different_centres_above_the_valence_band_eV": [2.127, 2.059, 2.004]}, "biaxial_strain_on_(0 0 1)": {"strain_%": [-2.0, -1.0, 0.0, 1.0, 2.0], "stress_GPa": [-8.19, -4.09, 0.0, 3.97, 7.74], "volume_change_per_unit_strain": 1.05, "band_gap_eV": [5.553, 5.396, 5.296, 5.226, 5.17], "rise_of_the_valence_top_beyond_its_mean_slope_meV": [-42, -12, 0, -10, -36], "charge_-1": {"change_in_formation_energy_meV": [264, 126, 0, -126, -261], "mean_distance_from_Cl_to_its_1_nearest_O_Å": [1.628, 1.631, 1.635, 1.637, 1.639], "mean_distance_from_an_empty_site_of_Zr_to_its_neighbours_less_any_that_has_left_its_site_Å": [2.338, 2.353, 2.367, 2.382, 2.397]}, "charge_-3": {"change_in_formation_energy_meV": [529, 261, 0, -240, -473], "mean_distance_from_Cl_to_its_2_nearest_Zr_Å": [2.511, 2.519, 2.523, 2.527, 2.532], "mean_distance_from_an_empty_site_of_Zr_to_its_neighbours_Å": [2.291, 2.31, 2.329, 2.349, 2.37]}, "(-1/-3)_between_different_centres_above_the_valence_band_eV": [2.191, 2.126, 2.059, 2.002, 1.953]}, "uniaxial_stress_along_[1 0 0]": {"strain_%": [-1.0, 0.0, 1.0], "stress_GPa": [-2.3, 0.0, 2.43], "volume_change_per_unit_strain": 0.47, "band_gap_eV": [5.296, 5.296, 5.285], "charge_-1": {"change_in_formation_energy_meV": [7, 0, -22], "mean_distance_from_Cl_to_its_1_nearest_O_Å": [1.635, 1.635, 1.634], "mean_distance_from_an_empty_site_of_Zr_to_its_neighbours_less_any_that_has_left_its_site_Å": [2.365, 2.367, 2.371]}, "charge_-3": {"change_in_formation_energy_meV": [127, 0, -138], "mean_distance_from_Cl_to_its_2_nearest_Zr_Å": [2.529, 2.523, 2.517], "mean_distance_from_an_empty_site_of_Zr_to_its_neighbours_Å": [2.326, 2.329, 2.334]}, "(-1/-3)_between_different_centres_above_the_valence_band_eV": [2.119, 2.059, 2.001]}}, "run_times": ["HSE06 relaxation and search for lower states of the perfect supercell, in the DFT code (144 atoms): 37 s on one H200.", "HSE06 relaxation and search for lower states, in the DFT code, 2 runs (143 atoms): 31 to 33 s each on one H200.", "HSE06 relaxations and searches for lower states under strain of the perfect supercell, in the DFT code, 2 runs (144 atoms): 54 to 107 s each on one H100.", "HSE06 relaxations and searches for lower states under strain of the perfect supercell, in the DFT code (144 atoms): 51 s on one H200.", "HSE06 relaxations and searches for lower states under strain, in the DFT code, 2 runs (143 atoms): 200 s each on one H200.", "DD-r²SCAN relaxation and search for lower states of the perfect supercell, in the DFT code (144 atoms): 49 s on one H200.", "DD-r²SCAN relaxation and search for lower states, in the DFT code, 2 runs (143 atoms): 44 to 50 s each on one H200.", "r²SCAN relaxation and search for lower states of the perfect supercell, in the DFT code (144 atoms): 147 s on 8 vCPUs (AMD EPYC).", "r²SCAN relaxation and search for lower states, in the DFT code, 2 runs (143 atoms): 203 to 207 s each on 8 vCPUs (AMD EPYC)."]}